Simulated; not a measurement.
{"title": "Electromigration barriers: the Al adatom on ZrAl(010)", "crystal": {"formula": "ZrAl", "structure": "CrB type", "space group": "Cmcm (63)"}, "face": "An ideal cut, bare and relaxed, with no search for a reconstruction or segregation. It has Al outermost. Of this plane's 4 ideal cuts it's the lowest in r²SCAN, at the exact composition. Those cuts are all between whole layers. A face with only part of its top layer wasn't among them, and can be lower.", "method": "Plane-wave PAW DFT, in a periodic supercell at 0 K, from structures that a learned potential proposed.", "no_result": "The clean face's cell of 64 atoms has an unstable vibration in r²SCAN, of 2.8i THz, so at 0 K it would distort, and its defects' energies aren't given. That is with 0.25 eV of smearing and k-points up to 0.26 Å⁻¹ apart. A slight instability can be an error of those or of the functional, and warmth can steady a real one.", "run_times": ["r²SCAN relaxation of the crystal, and its stresses in each functional, in the DFT code (4 atoms): 116 s on 16 vCPUs (AMD EPYC).", "r²SCAN relaxation of the clean face in the DFT code (8 atoms): 8 s on 16 vCPUs (Intel Xeon).", "r²SCAN relaxation (64 atoms): 8 s on one H100.", "r²SCAN single point, with a search for lower electronic states, in the DFT code (64 atoms): 72 s on one H100.", "PBEsol single point, with a search for lower electronic states, in the DFT code (64 atoms): 105 s on 16 vCPUs (Intel Xeon 6975P-C).", "RPBE single point, with a search for lower electronic states, in the DFT code (64 atoms): 215 s on 16 vCPUs (Intel Xeon).", "r²SCAN vibrations in the DFT code (64 atoms): 318 s on 16 vCPUs (Intel Xeon)."]}